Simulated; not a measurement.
{"material": "amorphous Si₆₄Mg₁₉La₁₇ oxide", "family": "silicate, aluminate and oxynitride glasses", "design": {"Al": 0, "Mg": 19, "Sr": 0, "La": 17, "Y": 0, "Sc": 0, "Ta": 0, "Ti": 0, "nitrogen": 0}, "nominal_atomic_percent": {"Si": 23.49, "Mg": 6.97, "La": 6.24, "O": 63.3}, "method": "One small cell of this glass, which a learned potential quenched from the melt. r²SCAN in the DFT code relaxed the atoms without spin, in a cell whose volume the potential had set, and HSE06 was run on the result. A gap lies between a cell's highest filled and lowest empty levels at Γ, so tail and defect states count. The formation energy is from the elements' crystals and O₂ and N₂ molecules, with no correction. The quench is many orders of magnitude faster than any real melt's, and the glass has no hydrogen or pores, so a deposited film may be denser or lighter. This composition may crystallise or unmix when it is really melted.", "check_against_measurements": "None of these values has been checked against measurements.", "atoms_in_the_cell": {"La": 6, "Mg": 5, "O": 50, "Si": 18}, "shows_crystalline_order": false, "formation_energy_ev_per_atom": -3.105, "r2scan_gap_ev": 4.38, "hse06_gap_ev": 5.621, "relaxation": {"converged": true, "steps": 6, "energy_change_ev": -0.083, "largest_force_left_ev_per_angstrom": 0.048}, "structure_from_the_learned_potential": {"cubic_cell_side_angstrom": 10.426, "positions_angstrom": {"La": [[0.291, 8.479, 7.743], [5.84, 6.206, 8.509], [2.127, 4.964, 9.028], [3.635, 1.549, 1.672], [10.111, 1.889, 0.175], [6.728, 9.573, 9.98]], "Mg": [[0.654, 9.91, 3.235], [5.492, 8.605, 2.706], [6.008, 2.474, 4.481], [8.498, 2.458, 2.935], [6.386, 9.033, 5.989]], "O": [[6.851, 7.223, 6.603], [6.951, 1.111, 3.508], [9.918, 8.039, 3.164], [8.061, 4.969, 9.686], [7.862, 7.525, 9.357], [5.798, 5.288, 5.324], [2.799, 9.934, 7.655], [4.048, 5.077, 7.375], [7.139, 9.458, 1.916], [0.36, 9.773, 9.791], [8.029, 6.525, 4.351], [1.475, 0.277, 1.516], [5.272, 1.034, 10.423], [2.986, 9.339, 10.216], [5.448, 7.532, 1.12], [0.909, 4.2, 0.434], [9.333, 0.421, 2.83], [10.166, 3.136, 6.109], [6.079, 3.33, 9.383], [4.908, 8.568, 4.675], [2.014, 1.738, 6.581], [4.197, 10.145, 2.901], [8.364, 0.919, 9.322], [2.386, 7.511, 8.377], [7.89, 2.328, 7.072], [4.944, 8.496, 8.578], [9.327, 6.65, 0.959], [4.437, 1.507, 7.985], [4.043, 5.691, 2.413], [3.49, 2.891, 10.033], [3.337, 4.791, 4.781], [4.055, 5.816, 10.137], [9.811, 7.964, 5.788], [4.744, 3.161, 3.083], [7.905, 3.277, 4.593], [2.337, 3.674, 2.593], [2.135, 9.457, 4.405], [7.868, 9.159, 4.393], [0.629, 2.757, 8.583], [7.41, 10.084, 7.304], [4.866, 2.943, 5.934], [0.716, 5.743, 2.609], [4.112, 0.412, 5.566], [10.271, 6.404, 8.905], [1.193, 8.065, 1.304], [7.94, 2.918, 1.0], [9.961, 0.736, 7.191], [6.167, 4.973, 1.001], [8.139, 4.931, 6.546], [10.251, 3.089, 2.444]], "Si": [[8.931, 7.877, 4.48], [1.49, 9.447, 0.451], [7.087, 3.95, 0.135], [0.516, 2.105, 7.124], [3.371, 0.892, 6.934], [3.717, 9.684, 4.421], [7.219, 5.969, 5.659], [4.474, 4.471, 5.932], [3.671, 4.363, 3.26], [3.353, 8.765, 8.697], [0.876, 4.209, 2.034], [8.549, 3.416, 6.047], [7.839, 10.272, 3.117], [8.342, 0.892, 7.699], [0.077, 7.072, 1.961], [4.823, 2.228, 9.393], [4.901, 6.032, 1.075], [8.935, 6.383, 9.807]]}}, "structure_relaxed_by_dft": {"cubic_cell_side_angstrom": 10.426, "positions_angstrom": {"La": [[0.265, 8.467, 7.775], [5.846, 6.186, 8.536], [2.144, 4.946, 9.044], [3.668, 1.572, 1.657], [10.11, 1.878, 0.178], [6.719, 9.559, 9.961]], "Mg": [[0.663, 9.914, 3.208], [5.477, 8.628, 2.694], [6.028, 2.504, 4.49], [8.501, 2.481, 2.936], [6.351, 9.008, 5.984]], "O": [[6.828, 7.205, 6.589], [6.966, 1.124, 3.536], [9.912, 8.045, 3.159], [8.076, 4.958, 9.703], [7.895, 7.525, 9.333], [5.822, 5.281, 5.222], [2.793, 9.899, 7.683], [4.108, 5.123, 7.353], [7.113, 9.505, 1.887], [0.367, 9.776, 9.804], [8.06, 6.518, 4.348], [1.489, 0.289, 1.516], [5.292, 1.067, 10.408], [3.0, 9.334, 10.245], [5.457, 7.521, 1.124], [0.916, 4.176, 0.437], [9.33, 0.416, 2.798], [10.173, 3.129, 6.129], [6.09, 3.346, 9.352], [4.889, 8.575, 4.658], [1.998, 1.699, 6.612], [4.195, 10.176, 2.909], [8.342, 0.888, 9.307], [2.354, 7.498, 8.422], [7.893, 2.322, 7.065], [4.934, 8.476, 8.594], [9.318, 6.666, 0.95], [4.419, 1.495, 7.992], [4.056, 5.697, 2.438], [3.514, 2.933, 10.008], [3.339, 4.77, 4.802], [4.031, 5.838, 10.149], [9.799, 8.018, 5.777], [4.747, 3.165, 3.094], [7.932, 3.299, 4.593], [2.346, 3.686, 2.593], [2.124, 9.506, 4.4], [7.853, 9.151, 4.359], [0.616, 2.72, 8.6], [7.364, 10.092, 7.273], [4.941, 2.982, 5.96], [0.695, 5.737, 2.599], [4.115, 0.386, 5.597], [10.284, 6.37, 8.916], [1.18, 8.08, 1.316], [7.919, 2.897, 1.004], [9.941, 0.707, 7.186], [6.142, 4.959, 0.978], [8.118, 4.933, 6.555], [10.266, 3.071, 2.452]], "Si": [[8.93, 7.887, 4.477], [1.502, 9.457, 0.464], [7.082, 3.936, 0.132], [0.499, 2.07, 7.139], [3.358, 0.853, 6.955], [3.711, 9.701, 4.415], [7.217, 5.965, 5.636], [4.518, 4.494, 5.915], [3.676, 4.365, 3.278], [3.344, 8.734, 8.732], [0.881, 4.202, 2.046], [8.553, 3.424, 6.057], [7.83, 10.288, 3.098], [8.322, 0.878, 7.682], [0.068, 7.076, 1.957], [4.83, 2.247, 9.373], [4.887, 6.028, 1.087], [8.942, 6.374, 9.805]]}}, "run_times": ["a learned potential's quench at 7 K/ps in LAMMPS, 4 melts to a run, 4 runs (398 to 403 atoms): 4,221 to 4,402 s each on 4 vCPUs (AMD EPYC).", "a learned potential's quench of 6 small cells in LAMMPS (79 atoms): 237 s on 4 vCPUs (AMD EPYC).", "r²SCAN relaxation, 6 runs (79 to 82 atoms): 26 to 58 s each on 16 vCPUs (AMD EPYC).", "r²SCAN single point, 6 runs (79 to 82 atoms): 7 to 12 s each on 16 vCPUs (AMD EPYC).", "HSE06 single point, 6 runs (79 to 82 atoms): 55 to 89 s each on 16 vCPUs (AMD EPYC, Intel Xeon)."]}